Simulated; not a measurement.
{"series": "Adsorption of single atoms on TiN(111), with a full layer of O in the places of the next N, and H on one O in three", "what_changes": "the element", "about": "These values are gathered from the members' own records, and the series may have further members that aren't given here. A pair of members is compared in the methods that have both. The methods disagree on it if two put it in opposite orders, each by more than any stated margin, and it's otherwise too close to tell if one is within that margin. Signs are counted likewise. A percentage is null where the mean size is within the margin. Agreement between methods doesn't show that they're right.", "quantities": [{"quantity": "adsorption energy, in eV", "methods_and_checks": ["Plane-wave PAW DFT, with one adsorbate in a periodic slab's cell. A learned potential proposed the poses, r²SCAN+rVV10 relaxed the best, and the other functionals took its lowest structure, which they relaxed again on metals and left as it was elsewhere, so another form may be lower in them. Each value is for the lowest structure found in which the adsorbate stays whole, counted from the clean slab and the free adsorbate, and is negative for binding. A member that reacted in every start, or in effect in its lowest structure, is missing. Reactions weren't searched for and no barrier was calculated, so a member with no remark on a lower product may be only metastable too. Members can also differ in their cell, as each one's coverage shows, and unlike surfaces in their slab's thickness and in how fully they're ended."], "members": [{"member": "H", "note": "1.1 per nm²; H bonded to the surface's O at 0.96 Å; the search also met a lower product of a reaction, at -2.60 eV in r²SCAN+rVV10; its class is unchecked against measurements", "r²SCAN+rVV10": -1.8, "rev-vdW-DF2": -1.94, "vdW-DF2": -1.79, "RPBE": -1.7}, {"member": "N", "note": "1.1 per nm²; N bonded to the surface's Ti at 1.85 Å, with 3 Ti–N and 2 Ti–O bonds of the slab opened; its class is unchecked against measurements", "r²SCAN+rVV10": -5.29, "rev-vdW-DF2": -5.31, "vdW-DF2": -6.15, "RPBE": -5.4}, {"member": "O", "note": "1.1 per nm²; O bonded to the surface's Ti at 1.82 Å, with 3 Ti–N and 2 Ti–O bonds of the slab opened; its class is unchecked against measurements", "r²SCAN+rVV10": -6.28, "rev-vdW-DF2": -6.27, "vdW-DF2": -6.85, "RPBE": -6.19}, {"member": "F", "note": "1.1 per nm²; F bonded to the surface's Ti at 1.77 Å, with 3 Ti–N bonds of the slab opened; its class is unchecked against measurements", "r²SCAN+rVV10": -4.32, "rev-vdW-DF2": -4.41, "vdW-DF2": -4.97, "RPBE": -4.39}, {"member": "Cl", "note": "1.1 per nm²; Cl bonded to the surface's Ti at 2.22 Å, with 3 Ti–N bonds of the slab opened; its class is unchecked against measurements", "r²SCAN+rVV10": -2.82, "rev-vdW-DF2": -2.69, "vdW-DF2": -3.22, "RPBE": -2.74}], "agreement": {"margin": 0.05, "all methods": {"on_each_member's_sign": {"agree": 5, "disagree": 0}, "on_each_pair's_order": {"agree": 10, "disagree": 0}}, "rev-vdW-DF2 against r²SCAN+rVV10": {"on_each_member's_sign": {"agree": 5, "disagree": 0}, "on_each_pair's_order": {"agree": 10, "disagree": 0}, "mean_difference": -0.022, "mean_absolute_difference_as_percent_of_the_mean_size": 1.9, "mean_absolute_difference_in_changes_between_members_as_percent_of_their_mean_size": 5.6}, "vdW-DF2 against r²SCAN+rVV10": {"on_each_member's_sign": {"agree": 5, "disagree": 0}, "on_each_pair's_order": {"agree": 10, "disagree": 0}, "mean_difference": -0.494, "mean_absolute_difference_as_percent_of_the_mean_size": 12.1, "mean_absolute_difference_in_changes_between_members_as_percent_of_their_mean_size": 17.4}, "RPBE against r²SCAN+rVV10": {"on_each_member's_sign": {"agree": 5, "disagree": 0}, "on_each_pair's_order": {"agree": 10, "disagree": 0}, "mean_difference": 0.018, "mean_absolute_difference_as_percent_of_the_mean_size": 2.2, "mean_absolute_difference_in_changes_between_members_as_percent_of_their_mean_size": 5.1}}}]}